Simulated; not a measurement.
{"formula": "NbPt6Cu", "space_group": "P4/mmm", "property": "Bader charges", "method": {"name": "r²SCAN, with Bader's analysis of the density", "program": "our DFT code", "known_error": "In our tests on over 100 crystals, our DFT code's and VASP's mean charges of an element differed by 0.01 e in the median, and by about 0.3 e at most, in perchlorates, where our DFT code's match a calculation with all the electrons."}, "notes": ["Sites are numbered by element in the order of the structure's list, and are given only where an element's atoms differ by 0.05 e or more.", "A Bader charge is not an oxidation state: in a salt it's usually smaller, and in an alloy it also counts how the atoms share the space.", "Our own script averages the atoms' charges, and gives any maximum of the density on a bond between two like atoms of a non-metal or metalloid to those atoms.", "Electrons between the atoms, as in an electride, count as an atom's unless the density has a maximum there.", "The values leave out spin–orbit coupling."], "values": {"mean_charges_e": {"Nb": 1.76, "Pt": -0.37, "Cu": 0.44}, "charges_of_unlike_sites_e": {"Pt1": -0.5, "Pt2": -0.21, "Pt3": -0.37}, "mean_basin_volumes_Å3": {"Nb": 11.3, "Pt": 16.4, "Cu": 10.4}}, "structure": {"cell": {"a": 3.943, "c": 7.729}, "sites": [["Nb", "1a", 0, 0, 0], ["Pt", "1c", 0.5, 0.5, 0], ["Pt", "1d", 0.5, 0.5, 0.5], ["Pt", "4i", 0, 0.5, 0.2508], ["Cu", "1b", 0, 0, 0.5]], "relaxed_in": "r²SCAN", "starting_structure": "a guess, made by putting other elements into another crystal's structure, and relaxing or resizing it with learned potentials"}, "ground_state": {"method": "r²SCAN", "program": "our DFT code", "energy_above_hull_meV_per_atom": 0, "magnetic_order": "none"}, "run_times": {"this_property": ["Our DFT code, r²SCAN single point with Bader charges (8 atoms, 810 k-points): 28 s on 4 vCPUs (AMD EPYC)."]}}